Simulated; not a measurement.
{"subject": "Diffusion of B along the coincidence interface of Cu(111) with β-Si3N4(0001)", "series": ["Solutes and the host's own atoms diffusing along the coincidence interface of Cu(111) with β-Si3N4(0001), in which the moving element changes", "Diffusion of B along interfaces of Cu (fcc), in which the liner or cap changes"], "method": "Plane-wave PAW r²SCAN, at a cutoff of 510 eV, with no spin–orbit coupling, zero-point energy, tunnelling or entropy. The periodic cell has 116 sites and one defect, 7.6 Å from its images. Its size is fixed, as are the atoms at its second interface, 14.0 Å away through the Cu and 11.9 Å on the other side. The perfect crystal's cell has 108 sites, and meshes that are about as dense. A learned potential proposed the defect's forms and the hops between them, some of several atoms at once, from 4.5 Å into the Cu, where heights are negative, to 1.0 Å beyond the interface. The guest wasn't tried on the sites of the Si3N4 or inside that, where it may lie lower. An optimiser of ours then relaxed on r²SCAN's forces the forms that might be lowest, and the forms and saddles of the lowest routes, aiming at 0.03 eV/Å, on 6 k-points and with a Gaussian smearing of 0.25 eV. Those runs had no spin. Hops in which atoms pass from site to site in a ring round the cell were left out. Each relaxed hop was traced from end to end, in steps that move no atom by more than about 1 Å, so a short one may have no points but its ends and its top. No frequencies were calculated. Each energy is a single point on 42 k-points, with a search for lower electronic states, extrapolated from a smearing of 0.15 eV. There the program solves a few k-points and interpolates to the rest, and the search's trials take a coarser mesh. The other methods are such single points on r²SCAN's deciding structures, on 42 k-points, scaled to their own volume of Cu: PBEsol (480 eV, lengths × 0.9964) and RPBE (480 eV, lengths × 1.0269). Lengths, charges and moments are r²SCAN's. A route is a chain of hops that carries B on without end, at least partly along the named direction, and its migration barrier is its highest point over that defect's lowest form. Each activation energy counts from the lowest state in its own cell, so where the interface binds the mover it can have a higher one than the crystal and still carry more. An activation energy adds the cost of forming that defect from the lowest state of B in the same cell, with the host's atoms taken from or given to the perfect crystal. B was made to travel only as an interstitial.", "known_errors": "In random cases without a gap, a second search, twice as hard and on another potential, changed the easiest direction's value by 0.03 eV on average (2% of the mean value), and by over 0.1 eV in 4 of 32, and the other direction's by 0.02 eV on average (1% of the mean value), and by over 0.1 eV in 3 of 32. In tests, mostly of metals' grain boundaries, a new search in a cell of about twice the area changed the easiest direction's value by 0.15 eV on average (8% of the mean value), and by over 0.1 eV in 7 of 12, and the other direction's by 0.13 eV on average (6% of the mean value), and by over 0.1 eV in 3 of 11. One ordered boundary or interface at 0 K isn't a real one, which is more disordered and has many routes.", "lab_check": "This sort missed its lab check, of activation energies along wires' interfaces. Differences between liners or caps were off by 0.39 eV, or 128% of their measured size. Real liners and caps are often amorphous, and ours are crystals.", "clean_interface": {"method": "r²SCAN", "surface_cells_of_wire_and_partner": [9, 1], "angle_between_their_shortest_lattice_vectors_deg": 0.0, "wire_strain_percent": 0, "partner_principal_strains_percent": [-0.3, -0.3], "wire_thickness_A": 14.0, "partner_thickness_A": 11.8, "wire_atoms_in_a_full_layer": 9, "wire_atoms_added_at_the_interface": -3, "wires_outer_layers": [{"atoms": 6, "spacing_from_the_partners_first_layer_A": 1.36}], "pairs_across_the_interface": {"Cu-N": {"shortest_A": 2.0, "within_2.44_A": {"pairs_per_nm2": 12.0, "mean_A": 2.01}}, "Cu-Si": {"shortest_A": 2.43, "within_2.92_A": {"pairs_per_nm2": 12.0, "mean_A": 2.51}}}, "work_of_parting_one_layer_within_the_wire_J_m2": 2.68, "found_by": "learned potentials' searches over translations and the number of the wire's atoms, with the lowest forms relaxed in r²SCAN. The orientation and termination were chosen, and the interface was kept sharp."}, "doubts": ["Some of these results are doubtful; see the notes after them."], "in_the_perfect_crystal": [{"defect": "B on a site", "searched": {"PET-MAD": {"starts": 5, "forms": 2}, "r²SCAN": {"forms": 2}}, "forms": [{"form": "A", "B": {"neighbours_A": {"Cu": [2.41, 2.41, 2.43, 2.44, 2.44, 2.46, 2.47, 2.49, 2.49, 2.5, 2.52, 2.53]}, "next_atom_beyond_those_A": 3.53, "Voronoi_volume_A3": 10.6, "from_the_nearest_Cu_site_A": 0.07, "Bader_charge_e": -0.37}, "over_the_lowest_form_eV": {"r²SCAN": 0.0}}], "lowest_form_over_the_lowest_state_of_B_here_eV": {"r²SCAN": 0.14, "PBEsol": 0.09, "RPBE": 0.42}}, {"defect": "B as an interstitial", "searched": {"PET-MAD": {"starts": 19, "forms": 1, "paths": 3}, "r²SCAN": {"forms": 1, "paths": 1}}, "forms": [{"form": "A", "B": {"neighbours_A": {"Cu": [1.94, 1.94, 1.94, 1.94, 1.94, 1.94]}, "next_atom_beyond_those_A": 3.11, "Voronoi_volume_A3": 7.3, "Bader_charge_e": -0.24}, "over_the_lowest_form_eV": {"r²SCAN": 0.0}}], "lowest_form_over_the_lowest_state_of_B_here_eV": {"r²SCAN": 0.0, "PBEsol": 0.0, "RPBE": 0.0}, "main_hops": [{"hop": 1, "between_forms": ["A", "A"], "atoms_that_move_A": [["B", 2.53]], "B_at_the_top": {"neighbours_A": {"Cu": [1.82, 1.82, 2.11, 2.11, 2.12, 2.12]}, "next_atom_beyond_those_A": 2.83, "Voronoi_volume_A3": 8.0, "Bader_charge_e": -0.16}, "top_over_its_two_ends_eV": {"r²SCAN": [0.96, 0.96]}, "top_over_the_lowest_form_eV": {"r²SCAN": 0.96}}], "lowest_route_in_any_direction": {"hops_in_a_repeat": 1, "repeat_A": 2.53, "highest_hop": 1, "migration_barrier_eV": {"r²SCAN": 0.96, "PBEsol": 0.98, "RPBE": 0.88}}}], "at_the_interface": [{"defect": "B on a site", "searched": {"PET-MAD": {"starts": 21, "forms": 7}, "r²SCAN": {"forms": 1}}, "forms": [{"form": "A", "B": {"height_A": -0.53, "neighbours_A": {"N": [1.52]}, "next_atom_beyond_those_A": 2.07, "Voronoi_volume_A3": 10.1, "from_the_nearest_Cu_site_A": 0.46, "Bader_charge_e": 0.45}, "over_the_lowest_form_eV": {"r²SCAN": 0.0}}], "lowest_form_over_the_lowest_state_of_B_here_eV": {"r²SCAN": 0.11, "PBEsol": 0.0, "RPBE": 0.26}}, {"defect": "B as an interstitial", "searched": {"PET-MAD": {"starts": 111, "forms": 20, "paths": 166}, "r²SCAN": {"forms": 5, "paths": 3, "further_tops_looked_at": 8}}, "forms": [{"form": "A", "B": {"height_A": -1.35, "neighbours_A": {"Cu": [1.99, 2.01, 2.01, 2.09], "Si": [2.09]}, "next_atom_beyond_those_A": 2.37, "Voronoi_volume_A3": 9.5, "Bader_charge_e": -0.72}, "over_the_lowest_form_eV": {"r²SCAN": 0.0}}, {"form": "B", "B": {"height_A": -3.22, "neighbours_A": {"Cu": [1.99, 2.06, 2.11, 2.19, 2.25, 2.3, 2.3]}, "next_atom_beyond_those_A": 2.61, "Voronoi_volume_A3": 9.1, "Bader_charge_e": -0.28}, "antisites": ["B on Cu"], "atoms_between_sites": ["Cu"], "host_atoms_well_off_their_sites": 1, "over_the_lowest_form_eV": {"r²SCAN": 0.38}}, {"form": "C", "B": {"height_A": -3.47, "neighbours_A": {"Cu": [1.95, 1.97, 2.01, 2.04, 2.08, 2.38, 2.44, 2.48]}, "next_atom_beyond_those_A": 2.97, "Voronoi_volume_A3": 8.3, "Bader_charge_e": -0.26}, "atoms_between_sites": ["B", "Cu"], "host_atoms_well_off_their_sites": 1, "over_the_lowest_form_eV": {"r²SCAN": 0.98}}], "lowest_form_over_the_lowest_state_of_B_here_eV": {"r²SCAN": 0.0, "PBEsol": 0.05, "RPBE": 0.0}, "main_hops": [{"hop": 1, "between_forms": ["B", "B"], "atoms_that_move_A": [["B", 3.04], ["Cu", 1.54], ["Cu", 1.52]], "B_at_the_top": {"height_A": -3.56, "neighbours_A": {"Cu": [1.93, 1.94, 1.96, 1.98, 2.0, 2.13]}, "next_atom_beyond_those_A": 2.66, "Voronoi_volume_A3": 7.9, "Bader_charge_e": -0.24}, "top_over_its_two_ends_eV": {"r²SCAN": [0.61, 0.61]}, "top_over_the_lowest_form_eV": {"r²SCAN": 0.99}}, {"hop": 2, "between_forms": ["C", "C"], "atoms_that_move_A": [["B", 2.19], ["Cu", 1.23], ["Cu", 0.93]], "B_at_the_top": {"height_A": -3.37, "neighbours_A": {"Cu": [1.95, 1.96, 2.12, 2.13, 2.17, 2.19]}, "next_atom_beyond_those_A": 2.48, "Voronoi_volume_A3": 8.9, "Bader_charge_e": -0.24}, "top_over_its_two_ends_eV": {"r²SCAN": [0.16, 0.16]}, "top_over_the_lowest_form_eV": {"r²SCAN": 1.14}}, {"hop": 3, "between_forms": ["C", "B"], "atoms_that_move_A": [["B", 2.48], ["Cu", 1.41]], "B_at_the_top": {"height_A": -3.51, "neighbours_A": {"Cu": [1.91, 1.93, 2.08, 2.11, 2.18, 2.21]}, "next_atom_beyond_those_A": 2.54, "Voronoi_volume_A3": 8.9, "Bader_charge_e": -0.24}, "top_over_its_two_ends_eV": {"r²SCAN": [0.19, 0.79]}, "top_over_the_lowest_form_eV": {"r²SCAN": 1.17}}], "lowest_route_along_[-101]": {"hops_in_a_repeat": 4, "repeat_A": {"[-101]": 3.79, "[1-21]": 6.57}, "highest_hop": 3, "migration_barrier_eV": {"r²SCAN": 1.17, "PBEsol": 1.16, "RPBE": 0.99}}, "lowest_route_along_[1-21]": {"hops_in_a_repeat": 4, "repeat_A": {"[-101]": 3.79, "[1-21]": 6.57}, "highest_hop": 3, "migration_barrier_eV": {"r²SCAN": 1.17, "PBEsol": 1.16, "RPBE": 0.99}}}], "result": {"in the perfect crystal": {"carried_in_r²SCAN_by": "B as an interstitial", "activation_energy_eV": {"r²SCAN": 0.96, "PBEsol": 0.98, "RPBE": 0.88}}, "along [-101]": {"carried_in_r²SCAN_by": "B as an interstitial", "activation_energy_eV": {"r²SCAN": 1.17, "PBEsol": 1.2, "RPBE": 0.99}}, "along [1-21]": {"carried_in_r²SCAN_by": "B as an interstitial", "activation_energy_eV": {"r²SCAN": 1.17, "PBEsol": 1.2, "RPBE": 0.99}}, "segregation_energy_eV_negative_if_bound": {"r²SCAN": -1.01, "PBEsol": -1.0, "RPBE": -0.89}, "easiest_top_over_the_lowest_state_in_the_perfect_crystal_eV": {"r²SCAN": 0.16, "PBEsol": 0.21, "RPBE": 0.1}, "easiest_direction_less_the_perfect_crystal_eV": {"r²SCAN": 0.21, "PBEsol": 0.23, "RPBE": 0.11}, "agreement": "The methods agree on the sign. In r²SCAN, PBEsol and RPBE the activation energy is higher along the interface. They span 0.12 eV, or 52% of the largest.", "with_the_segregation_energy_counted": {"about": "That difference plus the segregation energy is the change in the activation energy of the flux of B, while it's dilute and in equilibrium with the perfect crystal. A strongly bound one soon fills its sites, and then gains less.", "easiest_direction_less_the_perfect_crystal_eV": {"r²SCAN": -0.8, "PBEsol": -0.77, "RPBE": -0.78}, "agreement": "The methods agree on the sign. In r²SCAN, PBEsol and RPBE that flux has a lower activation energy along the interface. They span 0.03 eV, or 4% of the largest."}, "log10_rates": {"about": "The common logarithm of (kT/h) exp(−E/kT), per second, with that activation energy as E. The prefactor is assumed, and entropies and correlation are left out, so it may be off by a few powers of ten.", "at_100_C": {"easiest direction": {"r²SCAN": -2.9, "PBEsol": -3.3, "RPBE": -0.5, "spread": 2.8}, "perfect crystal": {"r²SCAN": -0.1, "PBEsol": -0.3, "RPBE": 1.0, "spread": 1.3}}, "at_400_C": {"easiest direction": {"r²SCAN": 4.4, "PBEsol": 4.2, "RPBE": 5.7, "spread": 1.5}, "perfect crystal": {"r²SCAN": 6.0, "PBEsol": 5.8, "RPBE": 6.6, "spread": 0.8}}}}, "structures": {"of": "B as an interstitial, at the interface, relaxed in r²SCAN", "cell_A": [[7.5849, 0.0, 0.0], [-3.7924, 6.5687, 0.0], [0.0, 0.0, 25.8632]], "interface_at_z_A": 12.93, "symbols": "Cu Cu Cu Cu Cu Cu Cu Cu Cu Si Si Si N N N N Si Si Si N N N N Cu Cu Cu Cu Cu Cu Cu Cu Cu Cu Cu Cu Cu Cu Cu Cu Cu Cu Cu Cu Cu Cu Cu Cu Cu Cu Cu Cu Cu Cu Cu Cu Cu Cu Cu Cu Cu Cu Cu Cu Cu Cu Cu Cu Cu Cu Cu Cu Cu Cu Cu Si Si Si N N N N Si Si Si N N N N Si Si Si N N N N Si Si Si N N N N Si Si Si N N N N Si Si Si N N N N B", "lowest_form_A": [[2.53, 3.04, 25.83], [1.3, 5.21, 25.47], [3.7, 0.68, 25.83], [5.16, 2.87, 25.83], [3.75, 5.14, 25.85], [6.37, 0.77, 25.85], [0.07, 2.86, 25.47], [-1.35, 5.09, 25.47], [1.28, 0.68, 25.85], [0.22, 2.67, 22.4], [1.38, 5.42, 22.4], [-1.58, 5.06, 22.4], [0.01, 4.39, 22.44], [6.22, 1.98, 22.35], [2.78, 4.4, 22.35], [2.4, 0.21, 22.35], [3.6, 3.95, 23.8], [2.38, 1.15, 23.8], [5.42, 1.49, 23.8], [3.8, 2.2, 23.8], [-2.41, 4.61, 23.84], [1.02, 2.18, 23.84], [1.41, 6.37, 23.84], [3.82, 2.17, 1.98], [2.52, 4.39, 1.97], [1.28, 6.54, 1.94], [-1.19, 2.2, 1.96], [-2.49, 4.36, 1.94], [0.02, -0.01, 2.0], [1.29, 2.19, 1.95], [0.03, 4.36, 1.67], [-1.24, 6.5, 1.96], [5.11, 1.43, 4.01], [3.84, 3.62, 4.0], [2.56, 5.81, 4.02], [0.05, 1.44, 4.03], [-1.2, 3.63, 3.98], [-2.48, 5.8, 4.01], [2.57, 1.42, 4.0], [1.29, 3.62, 3.98], [0.05, 5.78, 3.98], [0.06, 2.88, 6.06], [-1.2, 5.06, 6.07], [1.33, 0.67, 6.06], [2.58, 2.87, 6.04], [1.32, 5.06, 6.07], [3.86, 0.67, 6.06], [5.12, 2.88, 6.06], [3.87, 5.05, 6.06], [6.38, 0.68, 6.07], [1.33, 2.12, 8.09], [0.07, 4.33, 8.12], [2.6, -0.05, 8.15], [3.86, 2.13, 8.11], [2.63, 4.32, 8.1], [5.14, -0.06, 8.13], [6.38, 2.11, 8.12], [-2.42, 4.3, 8.15], [0.08, -0.1, 8.11], [2.59, 1.44, 10.22], [1.38, 3.62, 10.09], [0.09, 5.78, 10.18], [5.08, 1.39, 10.2], [3.94, 3.58, 10.18], [2.59, 5.74, 10.21], [0.04, 1.28, 10.13], [-1.05, 3.51, 10.29], [-2.39, 5.72, 10.23], [2.57, 3.01, 12.21], [6.28, 0.6, 12.24], [5.15, 2.94, 12.26], [3.97, 5.07, 12.24], [1.27, 0.7, 12.22], [3.84, 0.62, 12.26], [0.18, 2.73, 13.61], [1.34, 5.52, 13.64], [-1.66, 5.06, 13.65], [-0.04, 4.45, 13.59], [6.19, 2.03, 13.68], [2.69, 4.43, 13.65], [2.45, 0.19, 13.67], [3.54, 3.94, 15.08], [2.39, 1.19, 15.08], [5.36, 1.55, 15.1], [3.76, 2.23, 15.02], [-2.46, 4.64, 15.13], [0.99, 2.21, 15.07], [1.38, 6.4, 15.14], [0.18, 2.69, 16.54], [1.36, 5.44, 16.57], [-1.61, 5.1, 16.56], [-0.02, 4.41, 16.54], [6.18, 1.99, 16.56], [2.76, 4.41, 16.56], [2.37, 0.25, 16.55], [3.58, 3.93, 18.01], [2.4, 1.19, 18.0], [5.37, 1.53, 18.01], [3.78, 2.21, 18.0], [-2.43, 4.64, 18.02], [0.99, 2.2, 18.0], [1.4, 6.38, 18.03], [0.2, 2.68, 19.47], [1.38, 5.43, 19.48], [-1.59, 5.08, 19.47], [-0.01, 4.4, 19.47], [6.2, 1.98, 19.46], [2.78, 4.41, 19.46], [2.38, 0.24, 19.46], [3.6, 3.92, 20.91], [2.4, 1.18, 20.91], [5.38, 1.51, 20.91], [3.79, 2.2, 20.93], [-2.41, 4.62, 20.93], [1.01, 2.19, 20.92], [1.4, 6.36, 20.93], [0.65, 2.5, 11.58]], "top_of_the_easiest_route_A": [[2.53, 3.04, 25.83], [1.3, 5.21, 25.47], [3.7, 0.68, 25.83], [5.16, 2.87, 25.83], [3.75, 5.14, 25.85], [6.37, 0.77, 25.85], [0.07, 2.86, 25.47], [-1.35, 5.09, 25.47], [1.28, 0.68, 25.85], [0.22, 2.67, 22.4], [1.38, 5.42, 22.4], [-1.58, 5.06, 22.4], [0.01, 4.39, 22.44], [6.22, 1.98, 22.35], [2.78, 4.4, 22.35], [2.4, 0.21, 22.35], [3.6, 3.95, 23.8], [2.38, 1.15, 23.8], [5.42, 1.49, 23.8], [3.8, 2.2, 23.8], [-2.41, 4.61, 23.84], [1.02, 2.18, 23.84], [1.41, 6.37, 23.84], [3.78, 2.16, 1.97], [2.48, 4.38, 1.95], [1.24, 6.53, 1.93], [-1.24, 2.18, 1.97], [-2.54, 4.34, 1.94], [-0.01, -0.02, 1.99], [1.24, 2.17, 1.93], [-0.02, 4.35, 1.66], [-1.28, 6.47, 1.92], [5.02, 1.4, 4.0], [3.74, 3.59, 3.98], [2.48, 5.79, 4.0], [-0.04, 1.41, 4.01], [-1.3, 3.6, 3.98], [-2.56, 5.78, 3.99], [2.48, 1.36, 3.95], [1.19, 3.6, 3.93], [-0.05, 5.76, 3.94], [-0.07, 2.84, 6.05], [-1.33, 5.03, 6.04], [1.17, 0.63, 6.06], [2.44, 2.77, 5.94], [1.19, 5.03, 5.99], [3.72, 0.63, 6.03], [4.98, 2.84, 6.05], [3.74, 5.03, 6.0], [6.26, 0.66, 6.06], [1.15, 2.05, 8.11], [-0.08, 4.3, 8.07], [2.38, -0.07, 8.1], [3.72, 2.07, 8.09], [2.47, 4.14, 7.88], [4.98, -0.08, 8.1], [6.24, 2.11, 8.13], [-2.6, 4.3, 8.09], [-0.16, -0.16, 8.2], [2.46, 1.49, 10.2], [1.13, 3.6, 10.12], [-0.17, 5.83, 10.06], [4.96, 1.47, 10.22], [3.64, 3.75, 10.17], [1.86, 5.73, 11.24], [-0.1, 1.42, 10.23], [-1.39, 3.63, 10.12], [-2.61, 5.85, 10.25], [2.43, 3.08, 12.24], [6.39, 0.9, 12.41], [5.11, 3.06, 12.24], [3.98, 5.2, 12.33], [1.24, 0.95, 12.26], [3.82, 0.7, 12.24], [0.29, 2.74, 13.67], [1.42, 5.53, 13.64], [-1.6, 5.08, 13.64], [0.04, 4.46, 13.53], [6.22, 2.24, 13.75], [2.74, 4.41, 13.7], [2.47, 0.23, 13.66], [3.61, 3.95, 15.11], [2.44, 1.19, 15.1], [5.4, 1.6, 15.13], [3.81, 2.24, 15.05], [-2.4, 4.67, 15.14], [1.04, 2.22, 15.15], [1.45, 6.44, 15.13], [0.22, 2.71, 16.58], [1.41, 5.46, 16.57], [-1.56, 5.12, 16.58], [0.03, 4.43, 16.53], [6.22, 2.02, 16.6], [2.81, 4.44, 16.58], [2.42, 0.26, 16.57], [3.61, 3.94, 18.02], [2.43, 1.2, 18.02], [5.39, 1.54, 18.03], [3.81, 2.23, 18.02], [-2.39, 4.65, 18.02], [1.02, 2.21, 18.03], [1.42, 6.39, 18.03], [0.22, 2.69, 19.49], [1.4, 5.44, 19.48], [-1.57, 5.09, 19.48], [0.01, 4.4, 19.48], [6.22, 1.98, 19.48], [2.8, 4.42, 19.47], [2.4, 0.24, 19.47], [3.61, 3.92, 20.91], [2.41, 1.18, 20.92], [5.38, 1.52, 20.92], [3.8, 2.21, 20.94], [-2.4, 4.63, 20.93], [1.02, 2.2, 20.93], [1.41, 6.37, 20.93], [-1.57, -1.3, 9.42]]}, "notes_on_the_results": {"doubts": ["For B as an interstitial, at the interface: its route along [-101] passes a form with an atom on another element's site, and such routes weren't sought systematically.", "For B as an interstitial, at the interface: its route along [1-21] passes a form with an atom on another element's site, and such routes weren't sought systematically."]}, "run_times": ["search for forms and paths on the learned potential PET-MAD, 12 runs (108 to 117 atoms): 2 to 397 s each on 8 vCPUs (AMD EPYC, Intel Xeon).", "search for forms and paths on the learned potential PET-MAD (117 atoms): 1,526 s on 16 vCPUs (AMD EPYC).", "force constants on the learned potential PET-MAD, from which DFT's optimiser starts, 4 runs (116 to 117 atoms): 48 to 88 s each on 8 vCPUs (AMD EPYC).", "r²SCAN relaxations of forms, paths and saddles in the DFT code, 7 runs (116 to 117 atoms): 18 to 67 s each on one H100.", "r²SCAN single point, with a search for lower electronic states, in the DFT code, 11 runs (108 to 117 atoms): 30 to 45 s each on one H100.", "PBEsol stresses of the perfect crystal, for its lattice, in the DFT code (1 atoms): 4 s on 16 vCPUs (AMD EPYC).", "PBEsol single point, with a search for lower electronic states, in the DFT code, 8 runs (108 to 117 atoms): 20 to 26 s each on one H100.", "RPBE stresses of the perfect crystal, for its lattice, in the DFT code (1 atoms): 5 s on 16 vCPUs (AMD EPYC).", "RPBE single point, with a search for lower electronic states, in the DFT code, 8 runs (108 to 117 atoms): 20 to 29 s each on one H100.", "r²SCAN single point, with a search for lower electronic states, in the DFT code (116 atoms): 39 s on one H200.", "PBEsol single point, with a search for lower electronic states, in the DFT code (116 atoms): 24 s on one H200.", "RPBE single point, with a search for lower electronic states, in the DFT code (116 atoms): 19 s on one H200.", "r²SCAN relaxations of forms, paths and saddles in the DFT code, 3 runs (108 to 109 atoms): 362 to 782 s each on 8 vCPUs (AMD EPYC 9755, Intel Xeon)."]}